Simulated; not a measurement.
{"material": "Fm-3m MgO(100) on P4₂/mnm GeO₂(100)", "family": "junctions of semiconductors and insulators", "design": {"substrate": "GeO2", "film": "MgO", "fit": 1}, "method": "One abrupt interface between two stoichiometric slabs in vacuum, at 0 K, with the film strained to the substrate. Indices are on the axes of each space group's standard setting. Each crystal was relaxed beforehand in r²SCAN+rVV10 in VASP. The learned potential PET-MAD ranked its faces and endings, and with D3 chose the arrangement, and but for magnetic metals and some other magnets set the film's thinning and inner displacements and each slab's far face, which DFT holds as they are. r²SCAN+rVV10 in our DFT code (PAW, 480 eV, dipole correction) relaxed up to 6 Å on each side of the interface, and the same atoms of each slab alone, for up to three pairs of endings. The values are those of the pair with the highest work of separation less the cost of its two cuts, which is the potential's less what the bare slabs gain in DFT. Band edges are those of the unstrained bulk crystals in HSE06, plus any spin–orbit shift from r²SCAN in VASP, lined up by the atoms' potentials in each slab's middle, and followed to the interface along any field there.", "check_against_measurements": {"summary": "The valence offsets were compared with published measurements on 103 pairs, whatever face was measured, and the conduction offsets on 40, many of them derived from measured gaps. They were 0.91 and 0.93 eV off (root mean square). Half of the valence offsets were within 0.38 eV, but 19 missed by over 1 eV, and the worst by 3.9 eV. Sorted afterwards, those with a face that is said to be made neutral by a partly filled plane, or with a warning of a field, did no better than predicting no change, and those with a gap of over 6 eV were about 1.2 eV off. The work and the dipole are unchecked. About a fifth of the library was added after this comparison: most of its magnets, ordered alloys and semimetals, every crystal of over 24 atoms, and those with Pr, Nd or a noble gas.", "properties": {"valence offset": {"bar": "missed, with a mean error in a change of 0.92 eV, against a bar of 0.35 and 1.76 for predicting no change", "least_change_taken_as_resolved": "0.95 eV"}, "conduction offset": {"bar": "missed, with a mean error in a change of 0.70 eV, against a bar of 0.35 and 1.42 for predicting no change", "least_change_taken_as_resolved": "0.95 eV"}}}, "known_limit": "Our DFT code often warns that a k-mesh, which is shifted off Γ, lacks the crystal's symmetry. For 107 bulk crystals with that warning, the HSE06 gaps were within 0.1 eV of VASP's. Its effect on the slabs is untested.", "warnings": ["Nothing tests how far the two crystals would react in time, or whether this interface could be grown. Other faces, endings or oxygen contents can give very different values."], "substrate": {"formula": "GeO2", "space_group": "P4_2/mnm", "lattice_lengths_A": [4.4, 4.4, 2.875], "face": "(100)", "cells_in_the_ending": 1, "outer_planes_before_relaxing": "O, Ge at 0.9 Å, O at 1.7 Å, O at 2.2 Å", "on_the_relaxed_bare_face": "each element's outermost atom lies at a depth of 0.0 Å for O and 1.0 Å for Ge", "hse06_gap_eV": 3.75, "r2scan_rvv10_gap_without_spin_orbit_coupling_eV": 2.51, "spin_orbit_coupling_included": true, "bare_ionisation_energy_eV": 9.57, "bare_electron_affinity_eV": 5.82}, "film": {"formula": "MgO", "space_group": "Fm-3m", "lattice_lengths_A": [4.185, 4.185, 4.185], "face": "(100)", "cells_in_the_ending": 1, "outer_planes_before_relaxing": "MgO, MgO at 2.1 Å", "on_the_relaxed_bare_face": "each element's outermost atom lies at a depth of 0.0 Å for O and 0.0 Å for Mg", "note": "The lattice lengths are the unstrained crystal's, and the bare levels the strained film's.", "hse06_gap_eV": 6.69, "r2scan_rvv10_gap_without_spin_orbit_coupling_eV": 5.78, "spin_orbit_coupling_included": false, "bare_ionisation_energy_eV": 6.22, "bare_electron_affinity_eV": -0.47}, "fit": "3 cells of MgO(100) on 2 of GeO₂(100), with [011] along [001], in 25.3 Å² and 102 atoms; the film is strained by −0.9% and −2.8% in the plane and +1.3% along its normal", "values": {"valence_offset_eV": 0.26, "conduction_offset_eV": 3.21, "work_of_separation_J_per_m2": 0.84, "shortest_distance_across_A": 1.97, "interface_dipole_eV": -3.08, "alignment": "staggered (type II), with the lower conduction edge in GeO₂ and the higher valence edge in MgO"}, "standard_errors": {}, "definitions": {"valence_offset_eV": "The film's valence edge less the substrate's.", "conduction_offset_eV": "The film's conduction edge less the substrate's.", "work_of_separation_J_per_m2": "The energy to part the interface into two relaxed slabs, with the film still strained.", "shortest_distance_across_A": "The shortest distance between an atom of the substrate and one of the film.", "interface_dipole_eV": "How far joining raises the film's levels against the substrate's, from where a common vacuum level puts them."}, "search": ["the learned potential PET-MAD, with D3's dispersion, relaxed 32 placings, and has a work of separation of 1.19 J/m² for this one", "GeO₂ ends, before relaxing and in one cell of its face, in O, Ge at 0.9 Å, O at 1.7 Å, O at 2.2 Å", "MgO ends, before relaxing and in one cell of its face, in MgO, MgO at 2.1 Å"], "other_endings": [], "bonding": "shortest distance across 1.97 Å (Mg–O, the film's atom first); contacts within 1.17 times their covalent radii and 0.7 Å of both atoms' shortest: Mg–O 7.9 per nm² at 1.97–2.06 Å, O–Ge 4.0 per nm² at 2.01 Å", "structure": {"cell_A": [[2.875, 0.0, 0.0], [0.0, 8.799, 0.0], [0.0, 0.0, 50.4]], "symbols": "O Ge O O Ge O O Ge O O Ge O O Ge O O Ge O O Ge O O Ge O O Ge O O Ge O O Ge O O Ge O O Ge O O Ge O O Ge O O Ge O Mg O Mg O Mg O Mg O Mg O Mg O Mg O Mg O Mg O Mg O Mg O Mg O Mg O Mg O Mg O Mg O Mg O Mg O Mg O Mg O Mg O Mg O Mg O Mg O Mg O Mg O Mg O", "substrate_atoms": 48, "positions_from_the_learned_potential_A": [[2.87, 1.6, 6.92], [1.44, 2.12, 7.89], [0.0, 3.2, 8.66], [1.44, 0.92, 9.27], [0.0, 0.0, 10.09], [1.44, 3.54, 10.93], [2.88, 1.34, 11.44], [1.44, 2.2, 12.29], [0.0, 3.06, 13.15], [1.44, 0.86, 13.63], [0.0, 0.0, 14.49], [1.44, 3.54, 15.35], [0.0, 1.34, 15.83], [1.44, 2.2, 16.69], [0.0, 3.06, 17.55], [1.44, 0.86, 18.03], [0.0, 0.0, 18.89], [1.44, 3.55, 19.8], [2.88, 1.33, 20.34], [1.44, 2.21, 21.13], [0.0, 3.11, 22.03], [1.44, 0.99, 22.63], [0.0, 8.67, 23.29], [1.44, 4.01, 24.33], [2.87, 6.0, 6.92], [1.44, 6.52, 7.89], [0.0, 7.6, 8.66], [1.44, 5.32, 9.27], [0.0, 4.4, 10.09], [1.44, 7.94, 10.93], [2.88, 5.74, 11.44], [1.44, 6.6, 12.29], [0.0, 7.46, 13.15], [1.44, 5.26, 13.63], [0.0, 4.4, 14.49], [1.44, 7.94, 15.35], [0.0, 5.74, 15.83], [1.44, 6.6, 16.69], [0.0, 7.46, 17.55], [1.44, 5.26, 18.03], [0.0, 4.4, 18.89], [1.44, 7.97, 19.76], [2.87, 5.75, 20.25], [1.44, 6.62, 21.04], [2.88, 7.53, 21.89], [1.44, 5.43, 22.47], [0.0, 4.43, 23.27], [1.44, 8.02, 24.22], [1.44, 1.78, 43.47], [0.0, 0.31, 43.48], [0.0, 0.31, 41.36], [1.44, 1.78, 41.34], [1.44, 7.64, 39.24], [0.0, 0.31, 39.23], [0.01, 0.31, 37.12], [1.44, 7.64, 37.12], [1.44, 1.78, 35.0], [0.01, 0.31, 35.0], [0.01, 0.31, 32.88], [1.44, 1.78, 32.88], [1.44, 1.77, 30.75], [0.01, 0.3, 30.8], [0.0, 0.29, 28.61], [1.44, 1.77, 28.71], [1.44, 1.8, 26.61], [0.0, 0.35, 26.54], [1.44, 7.64, 43.47], [0.0, 6.18, 43.48], [0.0, 6.18, 41.36], [1.44, 7.64, 41.34], [1.44, 4.71, 39.24], [0.0, 6.18, 39.23], [0.01, 6.18, 37.12], [1.44, 4.71, 37.12], [1.44, 7.64, 35.0], [0.01, 6.18, 35.0], [0.01, 6.18, 32.88], [1.44, 7.64, 32.88], [1.44, 7.64, 30.73], [0.01, 6.18, 30.81], [0.0, 6.18, 28.56], [1.44, 7.64, 28.66], [1.44, 7.66, 26.37], [0.0, 6.16, 26.47], [1.44, 4.71, 43.47], [0.0, 3.24, 43.48], [0.0, 3.24, 41.36], [1.44, 4.71, 41.34], [1.44, 1.78, 39.24], [0.0, 3.24, 39.23], [0.01, 3.24, 37.12], [1.44, 1.78, 37.12], [1.44, 4.71, 35.0], [0.01, 3.24, 35.0], [0.01, 3.24, 32.88], [1.44, 4.71, 32.88], [1.44, 4.72, 30.74], [0.01, 3.25, 30.81], [0.0, 3.26, 28.65], [1.44, 4.72, 28.68], [1.44, 4.67, 26.45], [0.0, 3.22, 26.63]], "relaxed_positions_A": [[2.87, 1.6, 6.92], [1.44, 2.12, 7.89], [0.0, 3.2, 8.66], [1.44, 0.92, 9.27], [0.0, 0.0, 10.09], [1.44, 3.54, 10.93], [2.88, 1.34, 11.44], [1.44, 2.2, 12.29], [0.0, 3.06, 13.15], [1.44, 0.86, 13.63], [0.0, 0.0, 14.49], [1.44, 3.54, 15.35], [0.0, 1.34, 15.83], [1.44, 2.2, 16.69], [0.0, 3.06, 17.55], [1.44, 0.86, 18.03], [0.0, 0.0, 18.89], [1.44, 3.51, 19.77], [2.88, 1.27, 20.34], [1.44, 2.12, 21.18], [-0.0, 3.04, 21.98], [1.44, 0.94, 22.76], [-0.0, 8.59, 23.47], [1.44, 3.94, 24.17], [2.87, 6.0, 6.92], [1.44, 6.52, 7.89], [0.0, 7.6, 8.66], [1.44, 5.32, 9.27], [0.0, 4.4, 10.09], [1.44, 7.94, 10.93], [2.88, 5.74, 11.44], [1.44, 6.6, 12.29], [0.0, 7.46, 13.15], [1.44, 5.26, 13.63], [0.0, 4.4, 14.49], [1.44, 7.94, 15.35], [0.0, 5.74, 15.83], [1.44, 6.6, 16.69], [0.0, 7.46, 17.55], [1.44, 5.26, 18.03], [0.0, 4.4, 18.89], [1.44, 7.96, 19.68], [2.87, 5.77, 20.19], [1.44, 6.68, 21.03], [2.87, 7.57, 21.81], [1.44, 5.35, 22.33], [-0.0, 4.43, 23.13], [1.44, 7.56, 23.94], [1.43, 1.66, 43.06], [-0.0, 0.19, 43.07], [-0.0, 0.19, 40.95], [1.43, 1.66, 40.93], [1.44, 7.53, 38.83], [-0.0, 0.2, 38.81], [-0.0, 0.2, 36.71], [1.44, 7.53, 36.71], [1.44, 1.66, 34.59], [-0.0, 0.2, 34.59], [-0.0, 0.2, 32.47], [1.44, 1.66, 32.47], [1.44, 1.67, 30.36], [-0.0, 0.18, 30.36], [-0.0, 0.21, 28.29], [1.44, 1.6, 28.21], [1.44, 1.8, 25.88], [-0.0, 0.38, 25.39], [1.43, 7.53, 43.06], [-0.0, 6.06, 43.07], [-0.0, 6.06, 40.95], [1.43, 7.53, 40.93], [1.44, 4.59, 38.83], [-0.0, 6.06, 38.81], [-0.0, 6.06, 36.71], [1.44, 4.59, 36.71], [1.44, 7.53, 34.59], [-0.0, 6.06, 34.59], [-0.0, 6.06, 32.47], [1.44, 7.53, 32.47], [1.44, 7.52, 30.36], [-0.0, 6.09, 30.34], [-0.0, 6.07, 28.17], [1.44, 7.59, 28.11], [1.44, 7.42, 25.91], [-0.0, 6.04, 26.12], [1.43, 4.59, 43.06], [-0.0, 3.13, 43.07], [-0.0, 3.13, 40.95], [1.43, 4.59, 40.93], [1.44, 1.66, 38.83], [-0.0, 3.13, 38.81], [-0.0, 3.13, 36.71], [1.44, 1.66, 36.71], [1.44, 4.59, 34.59], [-0.0, 3.13, 34.59], [-0.0, 3.13, 32.47], [1.44, 4.59, 32.47], [1.44, 4.6, 30.33], [-0.0, 3.12, 30.35], [-0.0, 3.11, 28.22], [1.44, 4.61, 28.27], [1.44, 4.56, 26.13], [-0.0, 3.12, 26.25]], "largest_force_eV_per_A": 0.012}, "run_times": ["structure search with the learned potential PET-MAD and D3 (102 atoms): 152 s on 16 vCPUs (AMD EPYC).", "r²SCAN+rVV10 potentials and edges of a bulk crystal in our DFT code, 2 runs (2 to 6 atoms): 4 to 6 s each on 16 vCPUs (AMD EPYC, Intel Xeon).", "HSE06 band edges of a bulk crystal in our DFT code, 2 runs (2 to 6 atoms): 4 to 5 s each on 16 vCPUs (AMD EPYC).", "r²SCAN+rVV10 relaxation of a slab in our DFT code, 4 runs (48 to 102 atoms): 55 to 676 s each on 16 vCPUs (AMD EPYC).", "r²SCAN+rVV10 single point of a slab in our DFT code, 3 runs (48 to 102 atoms): 34 to 115 s each on 16 vCPUs (AMD EPYC)."]}